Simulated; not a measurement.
{"subject": "a clean grain boundary", "material": "NiSi (MnP type)", "boundary": "(221) twin boundary", "method": "Plane-wave PAW DFT in our DFT code, at 0 K, without vibrations or spin–orbit coupling. The cell is a periodic bicrystal of 144 atoms, with two equivalent boundaries about 12 Å apart. r²SCAN relaxed its atoms (to 0.01 eV/Å, from a shaken start in place of the program's test for saddles) and its third vector, with the other two held at r²SCAN's bulk lattice. The boundary's energy is the bicrystal's excess over the perfect crystal, on the same k-points in the plane. The work of separation is the energy to part one boundary into two faces in the same repeat, so it has no plastic work and no larger reconstruction. The faces are as the cut leaves them, and may keep part of the boundary. r²SCAN relaxed the faces on a coarser mesh, and their energy is on the bicrystal's. The values in PBEsol and RPBE are single points on r²SCAN's structures, scaled evenly to each method's own bulk volume. The bicrystal's mesh has 50 k-points, a Gaussian smearing of 0.15 eV is extrapolated to none, and the smooth cutoff's middle is 480 eV in r²SCAN, 450 eV in PBEsol and 450 eV in RPBE. The search for lower electronic states was on for these energies.", "search": "Potentials only proposed the structures. 10,319 trials, many with annealing, varied the grains' slide and the boundary's number of atoms, in one coincidence cell alone, at the crystal's own composition. Most ran on the learned potential NEP89, and the learned potential PET-MAD ranked the best. The first two searches, which were independent, did not end on the same energy. r²SCAN relaxed 4 candidates, and this is the lowest that ended soundly, or the simplest within 0.003 J/m² plus 0.7% of it. The cut is the weakest that the potential found among 129 flat and wavy ones, with the two weakest compared in r²SCAN.", "lab_check": "Our energies of conducting compounds' boundaries have no lab check, as we found no usable measurement.", "our_tests": "These are of samples from all our crystals. Of 62 boundaries searched again, about three times as long and from other seeds, 4 fell by 3 to 5% in energy and no other by over 1%. In 30, grains 1.7 times as thick changed the energy by 1.3% on average (at most 6.5%), and the excess volume by 0.03 Å (10% of its mean). Relaxing 13 again, with no symmetry and the program's own tolerances and test for saddles, left 12 within 0.5%, while one grain of the other transformed. On six, VASP's r²SCAN was within 3% of our DFT code's in the work of separation, and in the energy within 4%, or 0.003 J/m² for a twin of 0.02.", "doubts": ["Its work of separation is an upper bound, as a larger repeat or a further search may find a weaker cut.", "Some of these results are doubtful; see the notes after them."], "geometry": {"relation": "The upper grain is the lower one turned by 180° about the boundary's normal.", "disorientation_deg": 72, "lower_grain's_directions": {"x": "[1-10]"}, "r²SCAN_lattice_constants_A": [5.111, 3.345, 5.569], "space_group": "Pnma", "in_series": ["twins by 180° about the boundary's normal"]}, "boundary_energy_J_m2": {"r²SCAN": 1.107, "PBEsol": 1.133, "RPBE": 0.964}, "work_of_separation_J_m2": {"r²SCAN": 2.89, "PBEsol": 3.14, "RPBE": 2.27}, "agreement": "The methods agree on the sign of the boundary's energy, and span 15% of r²SCAN's value. The methods agree on the sign of the work of separation, and span 30% of r²SCAN's value.", "r²SCAN_plain_faces": {"about": "r²SCAN relaxed the perfect crystal's slab, 14 Å thick or more and in its smallest repeat, at the flat cut on this plane that the potential found weakest. Where the grains' planes differ, it's the mean of their two slabs. The work to those faces is the work of that cleaving less the boundary's energy.", "work_of_cleaving_the_perfect_crystal_J_m2": 3.84, "work_of_separation_to_those_faces_J_m2": 2.74}, "r²SCAN_form": {"about": "A bond joins unlike atoms within 2.94 Å, so any between like atoms go uncounted. An atom is disturbed if its nearest shells, of twelve or more atoms, lie, as a root mean square, over a tenth of the shortest bond from their places in either grain. A hole's radius is the distance from its middle to the nearest nucleus. Counts are for one boundary.", "excess_volume_A3_per_A2": 0.17, "repeat_in_coincidence_cells": 1, "repeat's_area_A2": 70.1, "the_boundary's_plane_is": "no mirror or glide plane", "disturbed_atoms_per_nm2": 42.8, "net_bonds_missing_per_nm2": 10.0, "bonds_cut_in_separation_per_nm2": 20.0, "shortest_distances_A": {"bicrystal": {"Ni–Ni": 2.48, "Ni–Si": 2.19, "Si–Si": 2.3}, "bulk": {"Ni–Ni": 2.64, "Ni–Si": 2.26, "Si–Si": 2.65}}, "roomiest_hole's_radius_A": {"bicrystal": 2.2, "bulk": 1.93}}, "r²SCAN_sites": {"about": "The 12 most disturbed of the boundary's unlike sites, and then the bulk's.", "columns": ["element", "height_over_the_boundary_A", "in_each_repeat", "bonds", "shortest_bond_A", "mean_bond_A", "voronoi_volume_A3", "bader_charge_e"], "rows": [["Ni", 0.46, 1, 5, 2.25, 2.41, 12.7, -0.37], ["Si", 0.18, 1, 5, 2.2, 2.37, 12.9, 0.36], ["Si", 0.65, 1, 5, 2.26, 2.33, 12.5, 0.45], ["Ni", 1.47, 1, 6, 2.19, 2.26, 11.3, -0.95], ["Ni", -0.56, 1, 6, 2.21, 2.35, 11.7, -0.56], ["Si", 0.16, 1, 6, 2.25, 2.36, 12.6, 0.42], ["Ni", -0.13, 1, 5, 2.28, 2.36, 12.3, -0.41], ["Si", -1.87, 1, 5, 2.22, 2.32, 12.7, 0.42], ["Ni", -0.97, 1, 5, 2.25, 2.35, 12.7, -0.36], ["Si", -0.55, 1, 5, 2.23, 2.3, 12.2, 0.57], ["Ni", -1.13, 1, 6, 2.24, 2.31, 11.3, -0.67], ["Si", 1.29, 1, 6, 2.25, 2.35, 13.0, 0.56], ["Ni", "bulk", null, 6, 2.26, 2.34, 11.5, -0.53], ["Si", "bulk", null, 6, 2.26, 2.34, 12.3, 0.53]]}, "r²SCAN_other_forms": [{"repeat_in_coincidence_cells": 1, "boundary_energy_J_m2": 1.12, "excess_volume_A3_per_A2": 0.12}, {"repeat_in_coincidence_cells": 1, "boundary_energy_J_m2": 1.216, "excess_volume_A3_per_A2": 0.08}], "r²SCAN_structure": {"about": "The relaxed bicrystal, in Cartesian Å. One boundary lies at z = 12.39, and the other at about 0.", "cell": [[6.108, 0.0, 0.0], [-1.831, 11.484, 0.0], [0.0, 0.0, 24.771]], "atoms": ["Si -0.52 7.13 0.16", "Si 1.88 6.49 0.18", "Ni 1.37 2.85 0.46", "Si 3.99 10.18 0.65", "Ni 3.42 7.99 0.66", "Si 2.10 0.89 1.29", "Ni 0.33 5.23 1.31", "Si 1.74 9.38 1.42", "Ni 4.25 0.14 1.47", "Si 5.72 1.84 1.50", "Si 4.19 4.78 1.71", "Ni -0.51 8.87 1.74", "Ni 3.56 2.56 1.93", "Ni 2.50 6.18 2.43", "Si 1.81 3.93 2.45", "Ni -1.39 11.31 2.53", "Si 0.23 6.88 2.82", "Si 3.90 7.88 2.95", "Ni -0.46 3.53 3.12", "Si 2.42 10.74 3.47", "Ni 1.63 8.51 3.48", "Ni 2.55 0.75 3.72", "Si -0.09 10.00 3.83", "Ni 4.65 5.84 3.91", "Si 0.28 1.48 4.11", "Si 3.94 2.48 4.25", "Si 2.41 5.39 4.60", "Ni 3.84 9.51 4.61", "Ni 1.69 3.15 4.64", "Ni 0.69 6.82 5.18", "Si -0.03 4.59 5.21", "Ni 4.69 0.47 5.36", "Si 4.57 7.49 5.54", "Si 2.11 8.48 5.74", "Ni 3.84 4.16 5.85", "Si 2.42 0.00 5.92", "Ni -0.15 9.22 6.04", "Ni 0.72 1.45 6.51", "Si 4.28 10.70 6.61", "Ni 2.86 6.49 6.70", "Si 4.57 2.19 6.85", "Si 2.12 3.15 6.99", "Ni 1.99 10.23 7.20", "Si 0.57 6.06 7.33", "Ni -0.13 3.84 7.41", "Ni -1.13 7.50 7.94", "Si 4.27 5.25 7.97", "Ni 2.87 1.13 7.97", "Si 2.73 8.23 8.21", "Si 0.30 9.18 8.41", "Ni 2.00 4.82 8.57", "Si 0.66 0.68 8.71", "Ni 4.17 9.92 8.76", "Ni 5.03 2.14 9.18", "Si 2.44 11.36 9.18", "Ni 1.01 7.17 9.36", "Si 2.73 2.82 9.56", "Si 0.35 3.83 9.85", "Ni 0.17 10.82 9.96", "Ni 4.21 4.47 10.11", "Si 4.94 6.73 10.19", "Ni 3.19 8.17 10.43", "Si 2.51 6.02 10.51", "Ni 1.04 1.80 10.75", "Si 1.00 8.73 11.14", "Si -1.47 9.74 11.18", "Si 4.90 1.22 11.24", "Ni 2.46 10.49 11.25", "Ni 0.27 5.48 11.42", "Ni 3.28 2.76 11.83", "Si 2.59 0.47 11.83", "Ni -0.78 7.84 12.25", "Si 4.79 4.35 12.55", "Si 2.40 4.99 12.57", "Ni 2.91 8.64 12.84", "Si 0.29 1.31 13.04", "Ni 0.86 3.50 13.04", "Si 2.18 10.60 13.67", "Ni 3.95 6.25 13.70", "Si 2.53 2.10 13.81", "Ni 0.03 11.35 13.85", "Si -1.45 9.64 13.89", "Si 0.08 6.71 14.10", "Ni 4.79 2.61 14.13", "Ni 0.72 8.92 14.32", "Ni 1.78 5.31 14.82", "Si 2.46 7.55 14.83", "Ni 5.67 0.18 14.91", "Si 4.04 4.61 15.21", "Si 0.38 3.61 15.34", "Ni 4.74 7.96 15.50", "Si 1.85 0.75 15.86", "Ni 2.64 2.98 15.87", "Ni 1.73 10.73 16.11", "Si 4.37 1.49 16.22", "Ni -0.37 5.64 16.30", "Si 4.00 10.00 16.50", "Si 0.34 9.00 16.64", "Si 1.87 6.09 16.98", "Ni 0.44 1.97 17.00", "Ni 2.59 8.33 17.03", "Ni 3.59 4.67 17.56", "Si 4.31 6.89 17.59", "Ni -0.42 11.01 17.75", "Si -0.29 4.00 17.93", "Si 2.17 3.01 18.13", "Ni 0.44 7.32 18.23", "Si 1.86 11.48 18.30", "Ni 4.42 2.26 18.42", "Ni 3.56 10.04 18.90", "Si 0.00 0.79 18.99", "Ni 1.42 4.99 19.08", "Si -0.30 9.30 19.23", "Si 2.16 8.34 19.38", "Ni 2.28 1.25 19.58", "Si 3.70 5.42 19.72", "Ni 4.40 7.65 19.80", "Ni 5.41 3.99 20.33", "Si 0.01 6.23 20.35", "Ni 1.41 10.35 20.35", "Si 1.55 3.26 20.59", "Si 3.97 2.30 20.80", "Ni 2.27 6.66 20.95", "Si 3.62 10.81 21.10", "Ni 0.11 1.57 21.14", "Ni -0.76 9.34 21.56", "Si 1.84 0.12 21.57", "Ni 3.27 4.31 21.75", "Si 1.55 8.66 21.94", "Si 3.93 7.66 22.24", "Ni 4.10 0.66 22.35", "Ni 0.07 7.01 22.50", "Si -0.66 4.75 22.58", "Ni 1.09 3.31 22.81", "Si 1.77 5.46 22.90", "Ni 3.24 9.68 23.13", "Si 3.28 2.75 23.53", "Si 5.75 1.74 23.57", "Si -0.62 10.26 23.63", "Ni 1.81 0.99 23.64", "Ni 4.00 6.00 23.80", "Ni 1.00 8.72 24.21", "Si 1.69 11.02 24.22", "Ni 5.06 3.65 24.64"]}, "notes_on_the_results": {"doubts": ["Few or none of the search's random starts led straight to this form, so a lower one may well exist."]}, "run_times": ["search for the boundary's low forms, on the learned potential NEP89 (in LAMMPS) and the learned potential PET-MAD, 6 runs: 1,475 to 2,013 s each on 16 vCPUs (AMD EPYC).", "r²SCAN relaxation of the bulk, in our DFT code (8 atoms): 140 s on 16 vCPUs (AMD EPYC).", "r²SCAN relaxation of one form of the boundary, with single points of it and of the perfect crystal, in our DFT code, 4 runs (144 to 156 atoms): 256 to 1,240 s each on 32 vCPUs (AMD EPYC, Intel Xeon).", "r²SCAN single points of the bicrystal and the perfect crystal, in our DFT code, 3 runs (144 to 152 atoms): 1,105 to 2,008 s each on 32 vCPUs (AMD EPYC 9755, Intel Xeon).", "search for the weakest cut, on the learned potential PET-MAD (144 atoms): 139 s on 16 vCPUs (AMD EPYC).", "r²SCAN relaxation and single point of the cleaved cell, in our DFT code, 3 runs (88 to 144 atoms): 622 to 1,815 s each on 32 vCPUs (AMD EPYC 9755).", "PBEsol relaxation of the bulk, in our DFT code (8 atoms): 64 s on 16 vCPUs (AMD EPYC).", "PBEsol single points of the bicrystal and the perfect crystal, in our DFT code (144 atoms): 376 s on 32 vCPUs (AMD EPYC).", "PBEsol single point of the cleaved cell, in our DFT code (144 atoms): 984 s on 32 vCPUs (Intel Xeon).", "RPBE relaxation of the bulk, in our DFT code (8 atoms): 64 s on 16 vCPUs (AMD EPYC).", "RPBE single points of the bicrystal and the perfect crystal, in our DFT code (144 atoms): 584 s on 32 vCPUs (Intel Xeon).", "RPBE single point of the cleaved cell, in our DFT code (144 atoms): 1,051 s on 32 vCPUs (AMD EPYC 9755).", "search for the perfect crystal's weakest flat cut, on the learned potential PET-MAD (88 atoms): 66 s on 8 vCPUs (Intel Xeon)."]}